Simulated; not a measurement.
{"series": "Adsorption of compounds of Zr on bare monoclinic ZrO₂(-111)", "what_changes": "the ligands", "about": "These values are gathered from the members' own records, and the series may have further members that aren't given here. A pair of members is compared in the methods that have both. The methods disagree on it if two put it in opposite orders, each by more than any stated margin, and it's otherwise too close to tell if one is within that margin. Signs are counted likewise. A percentage is null where the mean size is within the margin. Agreement between methods doesn't show that they're right.", "quantities": [{"quantity": "adsorption energy, in eV", "methods_and_checks": ["Plane-wave PAW DFT, with one adsorbate in a periodic slab's cell. A learned potential proposed the poses, r²SCAN+rVV10 relaxed the best, and the other functionals took its lowest structure, which they relaxed again on metals and left as it was elsewhere, so another form may be lower in them. Each value is for the lowest structure found in which the adsorbate stays whole, counted from the clean slab and the free adsorbate, and is negative for binding. A member that reacted in every start, or in effect in its lowest structure, is missing. Reactions weren't searched for and no barrier was calculated, so a member with no remark on a lower product may be only metastable too. Members can also differ in their cell, as each one's coverage shows, and unlike surfaces in their slab's thickness and in how fully they're ended."], "members": [{"member": "Zr(NMe2)4", "note": "0.8 per nm²; Zr bonded to the surface's O at 2.19 Å; the search also met a lower product of a reaction, at -3.98 eV in r²SCAN+rVV10; its class is unchecked against measurements", "r²SCAN+rVV10": -3.7, "rev-vdW-DF2": -3.07, "RPBE-D3": -2.98, "HSE06-D3": -3.96, "ωB97M-V": -4.07}, {"member": "ZrCp(NMe2)3", "note": "0.8 per nm²; Zr bonded to the surface's O at 2.20 Å; its class is unchecked against measurements", "r²SCAN+rVV10": -2.82, "rev-vdW-DF2": -2.21, "RPBE-D3": -2.04, "HSE06-D3": -3.07, "ωB97M-V": -3.19}, {"member": "Zr(NEtMe)4", "note": "0.8 per nm²; Zr bonded to the surface's O at 2.16 Å; its class is unchecked against measurements", "r²SCAN+rVV10": -3.6, "rev-vdW-DF2": -2.97, "RPBE-D3": -2.94, "HSE06-D3": -3.94, "ωB97M-V": -4.01}], "agreement": {"margin": 0.05, "all methods": {"on_each_member's_sign": {"agree": 3, "disagree": 0}, "on_each_pair's_order": {"agree": 2, "disagree": 0, "too_close_to_tell": 1}}, "rev-vdW-DF2 against r²SCAN+rVV10": {"on_each_member's_sign": {"agree": 3, "disagree": 0}, "on_each_pair's_order": {"agree": 3, "disagree": 0}, "mean_difference": 0.623, "mean_absolute_difference_as_percent_of_the_mean_size": 18.5, "mean_absolute_difference_in_changes_between_members_as_percent_of_their_mean_size": 2.3}, "RPBE-D3 against r²SCAN+rVV10": {"on_each_member's_sign": {"agree": 3, "disagree": 0}, "on_each_pair's_order": {"agree": 2, "disagree": 0, "too_close_to_tell": 1}, "mean_difference": 0.72, "mean_absolute_difference_as_percent_of_the_mean_size": 21.3, "mean_absolute_difference_in_changes_between_members_as_percent_of_their_mean_size": 13.6}, "HSE06-D3 against r²SCAN+rVV10": {"on_each_member's_sign": {"agree": 3, "disagree": 0}, "on_each_pair's_order": {"agree": 2, "disagree": 0, "too_close_to_tell": 1}, "mean_difference": -0.283, "mean_absolute_difference_as_percent_of_the_mean_size": 8.4, "mean_absolute_difference_in_changes_between_members_as_percent_of_their_mean_size": 10.2}, "ωB97M-V against r²SCAN+rVV10": {"on_each_member's_sign": {"agree": 3, "disagree": 0}, "on_each_pair's_order": {"agree": 3, "disagree": 0}, "mean_difference": -0.383, "mean_absolute_difference_as_percent_of_the_mean_size": 11.4, "mean_absolute_difference_in_changes_between_members_as_percent_of_their_mean_size": 4.5}}}]}